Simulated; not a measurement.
{"formula": "Ra4ZrRu3O12", "space_group": "R-3m", "property": "orbital make-up of the electronic states", "method": {"name": "r²SCAN, with Löwdin's projections of the states", "program": "our DFT code", "known_error": "In our tests on 61 crystals, our DFT code and VASP agreed within 0.05 eV on a centre and 1 point on a share nine times in ten, but another choice of orbitals often changes a share by 10 to 60% of itself, and typically moves a centre by 0.1 eV, or by 0.3 for an early metal's d and 0.7 for a metal's p."}, "notes": ["Our DFT code projects the states on free atoms' orbitals, made orthogonal by Löwdin's method, and our own script averages over energy, so counts and shares are approximate.", "A shell's centre is the mean energy of the middle 80% of its filled states, over all its element's atoms, and its marks are the means around their 10% and 90% points. Its count includes its share of the bonds, so a formally empty shell has one too.", "What a shell has below the lowest energy that is counted, as in the 2s bands of N, O and F, is left out, so its count can be short.", "Energies are from the valence-band top, and states are counted down to −12 eV. A shell may have gaps between its marks, so its centre is a mean and needn't be a level. Weight in a distant band can pull a mark far out, and the centre too.", "The shares of the highest filled and the lowest empty state are means over any states that are degenerate with them. Those within 0.3 eV can differ, since a flatter band nearby can outweigh that state.", "The rest of the states lies in shells that aren't named, such as most elements' outer s, or in no orbital, as between the atoms. Most metals' empty p shells aren't projected on, so their neighbours' counts and shares take in part of that weight.", "The empty d shell of Ra is projected on for the shares, and not for the counts.", "The d shell of Ra is wide enough to take in part of the neighbours' states, so its weight in the filled states can be too high.", "The values leave out spin–orbit coupling.", "The remaining notes are on the crystal's structure and ground state.", "Nearly all the compounds of Ra from which the hull is built are copies of like elements' compounds, so a missing competing phase is likelier than usual.", "The magnetic orders were compared without spin–orbit coupling, which is strong on Ru, and can change which is lowest.", "r²SCAN can choose the wrong magnetic order, or give one to a crystal that really has none."], "caution": "The crystal's structure or ground state is in some doubt; see the notes after the results.", "structure": {"cell": {"a": 5.908, "c": 29.069}, "sites": [["Ra", "6c", 0, 0, 0.1286], ["Ra", "6c", 0, 0, 0.2873], ["Zr", "3a", 0, 0, 0], ["Ru", "3b", 0, 0, 0.5], ["Ru", "6c", 0, 0, 0.4124], ["O", "18h", 0.1516, 0.8484, 0.4555], ["O", "18h", 0.1638, 0.8362, 0.6258]], "relaxed_in": "r²SCAN", "starting_structure": "a guess, made by putting other elements into another crystal's structure, with its cell estimated from like compounds, by learned potentials and a fit to DFT's volumes"}, "values": {"filled_shells": {"Zr 4d": {"electrons_per_atom": 1.9, "centre_eV": -4.38, "lower_mark_eV": -7.1, "upper_mark_eV": -2.1}, "Ru 4d": {"electrons_per_atom": 6.0, "centre_eV": -3.65, "lower_mark_eV": -6.4, "upper_mark_eV": -0.2}, "O 2p": {"electrons_per_atom": 5.0, "centre_eV": -3.73, "lower_mark_eV": -6.1, "upper_mark_eV": -1.8}}, "shares_within_0.3_eV_of_the_valence_band_top_percent": {"Ru 4d": 66, "O 2p": 30, "Ra 6d": 2, "Zr 4d": 1, "the rest": 2}, "shares_within_0.3_eV_of_the_conduction_band_bottom_percent": {"Ru 4d": 61, "O 2p": 31, "Ra 6d": 3, "Zr 4d": 2, "the rest": 2}, "shares_of_the_highest_filled_state_percent": {"Ru 4d": 63, "O 2p": 35, "Ra 6d": 1, "the rest": 1}, "shares_of_the_lowest_empty_state_percent": {"Ru 4d": 60, "O 2p": 29, "Ra 6d": 4, "Zr 4d": 3, "the rest": 3}}, "ground_state": {"method": "r²SCAN", "program": "our DFT code", "energy_above_hull_meV_per_atom": 0, "magnetic_order": "antiferromagnetic"}, "notes_on_the_results": {"notes": ["The remaining notes are on the crystal's structure and ground state.", "Without a U, the gap in r²SCAN of a compound with moments on an open d shell can be several times too narrow."]}, "run_times": {"this_property": ["Our DFT code, r²SCAN single point with density of states, 2 runs (40 atoms, 45 k-points, 360-point k-mesh for the density of states, spin-polarised): 11 min each on 16 vCPUs (Intel Xeon).", "Of these, the runs added for the analysis of the shells (methods run: r²SCAN) used 2.9 vCPU-hours.", "Of these, the runs added for the analysis of the band edges (methods run: r²SCAN) used 2.8 vCPU-hours.", "A calculation may also rest on runs that weren't added for it."]}}